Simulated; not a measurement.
{"property": "segregation of a dopant, solute or vacancy to a planar fault", "host": "Ge", "host_structure": "diamond-cubic", "fault": "coherent twin boundary on (1 1 1)", "guest": "interstitial Pd, neutral", "series": ["Interstitials at the coherent twin boundary on (1 1 1) in diamond-cubic Ge"], "definition": "A segregation energy is that of the cell with the guest at a site, less that with it at the reference, 6.5 Å from the fault's middle. A negative one means that the fault binds the guest. The record is for this charge alone, which needn't be the stable one.", "method": "r²SCAN in VASP 6.6.1, with plane waves and PAW, in a fixed periodic cell of 240 sites, in which the faults lie 16 Å apart and the guest 13.9 Å from its images. The learned potential PET-MAD, which knows no charge, relaxed 17 starts, in the empty spheres and bonds near the fault and far from it. r²SCAN relaxed every atom from 11 starts, among them the potential's lowest forms, shaken and without symmetry. It took the PAW files Ge and Pd, and our own optimiser moved the atoms. Any Bader charges are critic2's, on VASP's grid, and any moments are within the PAW spheres. The plane waves had a cutoff of 350 eV, with Gaussian smearing of 0.01 eV, and energies are taken to zero width. The k-mesh was 2×2×1, shifted off Γ. Each final structure was run with and without spin, unless it had closed shells and a gap of over 0.4 eV, and the lower state kept. HSE06 and PBEsol repeated the main sites as single points on r²SCAN's structures, at 350 and 350 eV. The structures were scaled by 1.004 for PBEsol, which brings the pure host to that functional's own volume. HSE06 began from r²SCAN's spin, at the one k-point (¼, ¼, ¼) and with a coarser grid for the orbitals, and its energies add r²SCAN's change from those to its own mesh and grid. There is no spin–orbit coupling, and no vibration or temperature. Neighbours are listed out to 3.00 Å, or to 1.22 times the nearest one's distance if that is more. The clean fault's and the perfect crystal's values are from smaller cells, with their own meshes and cutoffs.", "known_errors": "No segregation energy has been checked against a measurement. Wider or longer cells moved ten guests' energies by 0.003 eV (3%) on average, and at most by 0.019. A search with about three times the starts, and harder shakes, changed one of 32 cases drawn at random by over 0.01 eV: an interstitial H, by 0.08. None of those guests had a lone pair. Any checks and tests that are quoted were made in another program, our DFT code, on like cells. On 33 cases in semiconductors, the two programs' segregation energies differed on average by 0.005 eV (2%) in r²SCAN and 0.004 (2%) in HSE06, and at most by 0.04 of 1.5 eV.", "segregation_energy_on_the_lowest_site_found_in_the_fault's_own_layers_eV": {"r2SCAN": -0.107, "HSE06": -0.088, "PBEsol": -0.074}, "agreement": "The methods agree on the sign. They span 0.033, or 37% of their mean size.", "sites": [{"height_ang": 0.0, "segregation_energy_eV": {"r2SCAN": -0.043}, "r2SCAN": {"neighbours_ang": "2 Ge at 2.457, 4 Ge at 2.493", "bader_charge_e": -0.4, "gap_on_a_mesh_that_misses_the_band_edges_eV": 0.79}}, {"height_ang": 0.0, "segregation_energy_eV": {"r2SCAN": 0.07}, "r2SCAN": {"neighbours_ang": "5 Ge at 2.654, 1 Ge at 2.659, 2 Ge at 3.135, 3 Ge at 3.142, 1 Ge at 3.148", "bader_charge_e": -0.2, "gap_on_a_mesh_that_misses_the_band_edges_eV": 0.83}}, {"height_ang": 1.41, "segregation_energy_eV": {"r2SCAN": -0.107, "HSE06": -0.088, "PBEsol": -0.074}, "r2SCAN": {"neighbours_ang": "3 Ge at 2.472, 2 Ge at 2.513, 1 Ge at 2.518", "bader_charge_e": -0.3, "gap_on_a_mesh_that_misses_the_band_edges_eV": 0.78}}, {"height_ang": -3.16, "segregation_energy_eV": {"r2SCAN": -0.01}, "r2SCAN": {"neighbours_ang": "3 Ge at 2.471, 2 Ge at 2.539, 1 Ge at 2.546", "bader_charge_e": -0.3, "gap_on_a_mesh_that_misses_the_band_edges_eV": 0.83}}, {"height_ang": 6.44, "segregation_energy_eV": {"r2SCAN": 0.004}, "r2SCAN": {"neighbours_ang": "3 Ge at 2.473, 2 Ge at 2.538, 1 Ge at 2.543", "bader_charge_e": -0.3, "gap_on_a_mesh_that_misses_the_band_edges_eV": 0.85}}, {"height_ang": -6.45, "role": "the reference", "stands_at_eV": 0.0, "r2SCAN": {"neighbours_ang": "2 Ge at 2.471, 1 Ge at 2.475, 2 Ge at 2.536, 1 Ge at 2.541", "bader_charge_e": -0.3, "gap_on_a_mesh_that_misses_the_band_edges_eV": 0.9}}, {"height_ang": 8.17, "segregation_energy_eV": {"r2SCAN": 0.021}, "r2SCAN": {"neighbours_ang": "2 Ge at 2.483, 4 Ge at 2.490", "bader_charge_e": -0.4, "gap_on_a_mesh_that_misses_the_band_edges_eV": 0.82}}], "relaxation_volume_at_the_reference_from_the_cell's_pressure_r2SCAN_ang3": 15.2, "clean_fault_r2SCAN": {"energy_mJ_per_m2": 33.8, "expansion_along_the_normal_ang": 0.009, "volume_for_each_site_ang3": 22.92}, "perfect_crystal_r2SCAN": {"space_group": "Fd-3m (227)", "unstrained_cell_to_which_the_indices_refer": {"a_ang": 5.68, "b_ang": 5.68, "c_ang": 5.68, "alpha": 90.0, "beta": 90.0, "gamma": 90.0}, "bulk_modulus_at_fixed_shape_and_sites_GPa": 73, "unstrained_gap_on_its_own_denser_mesh_eV": 0.37}, "structures_r2SCAN": {"about": "The atoms are those nearest the guest, in Å from it, with z along the fault's normal.", "cell_ang": [[12.049, -6.957, 0.0], [0.0, 13.913, 0.0], [0.0, 0.0, 32.812]], "at_a_height_of_1.41_ang": ["Pd 0.000 0.000 0.000", "Ge 2.132 1.234 -0.197", "Ge 0.003 -2.464 -0.197", "Ge -2.131 1.238 -0.196", "Ge -2.097 -1.210 0.668", "Ge 2.099 -1.213 0.667", "Ge -0.002 2.428 0.667", "Ge 0.001 -2.350 -2.666", "Ge -2.036 1.180 -2.665", "Ge 2.039 1.179 -2.666", "Ge 0.001 0.002 3.888", "Ge -2.025 -1.167 3.113", "Ge 2.027 -1.168 3.112", "Ge 0.000 2.342 3.111", "Ge -2.000 -1.152 -3.470", "Ge 2.000 -1.153 -3.470", "Ge 0.000 2.311 -3.470"], "at_the_reference": ["Pd 0.000 0.000 0.000", "Ge -0.762 -0.436 -2.309", "Ge 1.387 -1.668 1.186", "Ge -0.752 2.038 1.186", "Ge 1.339 -1.635 -1.398", "Ge -0.750 1.982 -1.397", "Ge 1.344 0.779 2.010", "Ge -2.660 -1.532 1.092", "Ge -0.683 -2.752 1.953", "Ge -2.728 0.790 1.954", "Ge -2.736 -1.575 -1.385", "Ge 3.312 -0.420 -2.178", "Ge 1.289 3.085 -2.177", "Ge 3.318 1.920 1.126", "Ge 3.275 1.895 -1.337"]}, "run_times": ["r²SCAN relaxation of the perfect crystal, in VASP (2 atoms): 169 s on 16 vCPUs (AMD EPYC).", "r²SCAN relaxation of a fault, with single points of it and of the perfect crystal, in VASP (20 atoms): 282 s on 32 vCPUs (AMD EPYC).", "a search of a guest's sites and forms on the learned potential PET-MAD (240 atoms): 147 s on 16 vCPUs (AMD EPYC).", "r²SCAN runs of the wide cell without a guest, in VASP, 2 runs (240 atoms): 797 to 3,998 s each on 32 vCPUs (AMD EPYC).", "r²SCAN relaxation and single point of a guest at one site, in VASP, 11 runs (241 atoms): 2,004 to 7,540 s each on 32 vCPUs (AMD EPYC, Intel Xeon).", "HSE06 single points on r²SCAN's structures, in VASP, 2 runs (241 atoms): 4,476 to 4,775 s each on 32 vCPUs (AMD EPYC).", "PBEsol search for the perfect crystal's volume, in VASP (2 atoms): 15 s on 16 vCPUs (AMD EPYC).", "PBEsol single points on r²SCAN's structures, in VASP, 2 runs (241 atoms): 505 to 521 s each on 32 vCPUs (AMD EPYC)."]}